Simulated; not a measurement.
{"material": "P-43m Cu₃VSe₄(110) on P-4m2 CdZnTe₂(100) [zincblende (110)]", "family": "junctions of semiconductors and insulators", "design": {"substrate": "CdZnTe2", "film": "Cu3VSe4", "fit": 1}, "method": "One abrupt interface between two stoichiometric slabs in vacuum, at 0 K, with the film strained to the substrate. Indices are on the axes of each space group's standard setting. Each crystal was relaxed beforehand in r²SCAN+rVV10 in VASP. The learned potential PET-MAD ranked its faces and endings, and with D3 chose the arrangement, and but for magnetic metals and some other magnets set the film's thinning and inner displacements and each slab's far face, which DFT holds as they are. r²SCAN+rVV10 in our DFT code (PAW, 480 eV, dipole correction) relaxed up to 6 Å on each side of the interface, and the same atoms of each slab alone, for up to three pairs of endings. The values are those of the pair with the highest work of separation less the cost of its two cuts, which is the potential's less what the bare slabs gain in DFT. That pair's bare film is then compared, by its shape, with a table, made once beforehand, of the substrates that this library's calculations relaxed for the same cut of its face. Here the most like of them lies clearly above the lowest in a cell that tiles this one, of those with no more paired anions. So the film is also started from that lowest slab, strained to fit, and relaxed and run in the same way as the search's. It ends 0.08 J/m² lower, so the work of separation, the film's bare levels and the dipole are that film's. The field that carries the film's band edges to the interface in the joined cell is still fitted with the search's own film. Band edges are those of the unstrained bulk crystals in HSE06, plus any spin–orbit shift, lined up by the atoms' potentials in each slab's middle, and followed to the interface along any field there. The spin–orbit shifts of CdZnTe₂ and Cu₃VSe₄ are from r²SCAN in VASP.", "check_against_measurements": {"summary": "The valence offsets were compared with published measurements on 103 pairs, whatever face was measured, and the conduction offsets on 40, many of them derived from measured gaps. They were 0.91 and 0.93 eV off (root mean square). Half of the valence offsets were within 0.38 eV, but 19 missed by over 1 eV, and the worst by 3.9 eV. Sorted afterwards, those with a face that is said to be made neutral by a partly filled plane, or with a warning of a field, did no better than predicting no change, and those with a gap of over 6 eV were about 1.2 eV off. The work and the dipole are unchecked. About a fifth of the library was added after this comparison: most of its magnets, ordered alloys and semimetals, every crystal of over 24 atoms, and those with Pr, Nd or a noble gas.", "properties": {"valence offset": {"bar": "missed, with a mean error in a change of 0.92 eV, against a bar of 0.35 and 1.76 for predicting no change", "least_change_taken_as_resolved": "0.95 eV"}, "conduction offset": {"bar": "missed, with a mean error in a change of 0.70 eV, against a bar of 0.35 and 1.42 for predicting no change", "least_change_taken_as_resolved": "0.95 eV"}}}, "warnings": ["Under this face, CdZnTe₂'s ordered cell has planes with unlike shares of Cd and Zn, where a random alloy's are alike. So its bare levels and the values belong to this ordering and ending, and needn't be the alloy's.", "CdZnTe₂ is a small ordered cell, which stands for a crystal whose mixed atoms are usually disordered. Its gap and band edges may differ from a random one's by a few tenths of an eV.", "Nothing tests how far the two crystals would react in time, or whether this interface could be grown. Other faces, endings or oxygen contents can give very different values."], "caution": "Some of these results are doubtful; see the notes after them.", "substrate": {"formula": "CdZnTe2", "space_group": "P-4m2", "lattice_lengths_A": [4.431, 4.431, 6.381], "face": "(100)", "cells_in_the_ending": 1, "outer_planes_before_relaxing": "CdTe, ZnTe at 2.2 Å", "on_the_relaxed_bare_face": "each element's outermost atom lies at a depth of 0.0 Å for Te, 0.7 Å for Cd and 2.3 Å for Zn", "hse06_gap_eV": 1.53, "r2scan_rvv10_gap_without_spin_orbit_coupling_eV": 1.36, "spin_orbit_coupling_included": true, "bare_ionisation_energy_eV": 5.32, "bare_electron_affinity_eV": 3.79}, "film": {"formula": "Cu3VSe4", "space_group": "P-43m", "lattice_lengths_A": [5.546, 5.546, 5.546], "face": "(110)", "cells_in_the_ending": 1, "outer_planes_before_relaxing": "CuSe, CuVSe₂ at 2.0 Å (the cut goes through a plane of Cu₂Se₂, and leaves it partly filled, with CuSe)", "on_the_relaxed_bare_face": "each element's outermost atom lies at a depth of 0.0 Å for Se, 1.8 Å for V and 1.8 Å for Cu", "note": "The lattice lengths are the unstrained crystal's, and the bare levels the strained film's.", "hse06_gap_eV": 1.7, "r2scan_rvv10_gap_without_spin_orbit_coupling_eV": 0.99, "spin_orbit_coupling_included": true, "bare_ionisation_energy_eV": 6.68, "bare_electron_affinity_eV": 4.99}, "fit": "2 cells of Cu₃VSe₄(110) on 3 of CdZnTe₂(100), with [1-10] along [011], in 84.8 Å² and 156 atoms; the film is strained by −0.4% and −2.2% in the plane and +1.2% along its normal", "values": {"valence_offset_eV": -0.05, "conduction_offset_eV": 0.11, "work_of_separation_J_per_m2": 0.43, "shortest_distance_across_A": 2.47, "interface_dipole_eV": null, "alignment": "between types I and II, as the two valence edges are nearly level"}, "standard_errors": {"valence_offset_eV": 0.06, "conduction_offset_eV": 0.06, "work_of_separation_J_per_m2": 0.01, "interface_dipole_eV": null}, "definitions": {"valence_offset_eV": "The film's valence edge less the substrate's.", "conduction_offset_eV": "The film's conduction edge less the substrate's.", "work_of_separation_J_per_m2": "The energy to part the interface into two relaxed slabs, with the film still strained.", "shortest_distance_across_A": "The shortest distance between an atom of the substrate and one of the film.", "interface_dipole_eV": "How far joining raises the film's levels against the substrate's, from where a common vacuum level puts them.", "standard_errors": "Rough allowances for tied endings or joined cells, a field in a slab, charge in r²SCAN's bands or a semimetal's gap on the k-mesh. They aren't statistical, and leave out the method's own error."}, "search": ["the learned potential PET-MAD, with D3's dispersion, relaxed 32 placings of 2 pairs of endings, and has a work of separation of 0.54 J/m² for this one, against its own bare slabs", "CdZnTe₂ ends, before relaxing and in one cell of its face, in CdTe, ZnTe at 2.2 Å", "Cu₃VSe₄ ends, before relaxing and in one cell of its face, in CuSe, CuVSe₂ at 2.0 Å (the cut goes through a plane of Cu₂Se₂, and leaves it partly filled, with CuSe)", "CdZnTe₂'s indices are on its ordered cell's axes, and its (100) is the (110) face of its parent zincblende"], "other_endings": ["with CdZnTe₂ ending in ZnTe, CdTe at 2.2 Å, the search's own cells rank 0.02 J/m² behind in the same DFT, and that pair was taken no further", "another pair of endings ties with the first, in this ranking or in the potential's alone, so its values could have come first"], "bonding": "shortest distance across 2.47 Å (Cu–Te, the film's atom first); contacts within 1.17 times their covalent radii and 0.7 Å of both atoms' shortest: Cu–Te 2.4 per nm² at 2.47 Å, Se–Cd 2.4 per nm² at 2.68–2.81 Å", "structure": {"cell_A": [[4.431, 6.381, 0.0], [-8.861, 6.381, 0.0], [0.0, 0.0, 60.48]], "symbols": "Zn Te Cd Te Zn Te Cd Te Zn Te Cd Te Zn Te Cd Te Zn Te Cd Te Zn Te Cd Te Zn Te Cd Te Zn Te Cd Te Zn Te Cd Te Zn Te Cd Te Zn Te Cd Te Zn Te Cd Te Zn Te Cd Te Zn Te Cd Te Zn Te Cd Te Cu Se Cu V Se Se Se Cu Cu Se Cu V Se Se Se Cu Cu Se Cu V Se Se Se Cu Cu Se Cu V Se Se Se Cu Cu Se Cu V Se Se Se Cu Cu Se Cu V Se Se Se Cu Cu Se Cu V Se Se Se Cu Cu Se Cu V Se Se Se Cu Cu Se Cu V Se Se Se Cu Cu Se Cu V Se Se Se Cu Cu Se Cu V Se Se Se Cu Cu Se Cu V Se Se Se Cu", "substrate_atoms": 60, "positions_from_the_learned_potential_A": [[-2.22, 9.16, 8.14], [-4.43, 8.03, 7.35], [-4.43, 6.47, 9.7], [-2.22, 11.1, 9.86], [-2.22, 9.57, 12.02], [-4.43, 8.11, 12.02], [-4.43, 6.38, 14.24], [-2.22, 11.03, 14.24], [-2.22, 9.57, 16.45], [-4.43, 8.11, 16.45], [-4.43, 6.38, 18.67], [-2.22, 11.03, 18.67], [-2.22, 9.57, 20.88], [-4.43, 8.11, 20.88], [-4.4, 6.36, 23.08], [-2.21, 11.05, 23.09], [-2.18, 9.58, 25.29], [-4.36, 8.07, 25.31], [-4.22, 6.38, 27.55], [-6.54, 4.72, 27.48], [-6.65, 9.16, 8.14], [-0.0, 1.64, 7.35], [0.0, 0.09, 9.7], [2.21, 4.72, 9.86], [2.22, 3.19, 12.02], [0.0, 1.73, 12.02], [0.0, 0.0, 14.24], [2.22, 4.65, 14.24], [2.22, 3.19, 16.45], [0.0, 1.73, 16.45], [0.0, 0.0, 18.67], [2.22, 4.65, 18.67], [2.22, 3.19, 20.88], [0.0, 1.73, 20.88], [-0.0, 0.01, 23.09], [2.22, 4.67, 23.05], [-6.57, 9.48, 25.18], [-0.03, 1.84, 25.25], [-4.42, 12.46, 26.93], [2.19, 4.61, 27.29], [-2.22, 2.78, 8.14], [-0.0, 8.03, 7.35], [0.0, 6.47, 9.7], [-2.22, 4.72, 9.86], [-2.22, 3.19, 12.02], [-0.0, 8.11, 12.02], [0.0, 6.38, 14.24], [-2.22, 4.65, 14.24], [-2.22, 3.19, 16.45], [-0.0, 8.11, 16.45], [0.0, 6.38, 18.67], [-2.22, 4.65, 18.67], [-2.22, 3.19, 20.88], [-0.0, 8.11, 20.88], [-0.02, 6.4, 23.12], [-2.21, 4.63, 23.12], [-2.3, 3.3, 25.44], [-0.01, 8.07, 25.37], [-0.2, 6.11, 27.37], [-2.3, 4.41, 27.79], [0.09, 3.68, 52.58], [-1.84, 2.61, 53.13], [-7.46, 6.57, 51.22], [-0.81, 1.77, 51.18], [1.47, 2.6, 51.1], [3.55, 5.88, 51.29], [-1.94, 2.54, 49.27], [2.56, 6.53, 49.23], [0.28, 3.39, 49.19], [0.3, 5.77, 49.14], [-5.24, 9.79, 47.22], [1.39, 4.99, 47.22], [3.6, 5.79, 47.22], [1.38, 2.64, 47.22], [0.3, 5.76, 45.29], [0.32, 3.39, 45.23], [2.53, 6.58, 45.24], [-1.91, 2.58, 45.18], [-7.46, 6.6, 43.25], [-0.82, 1.8, 43.25], [1.39, 2.6, 43.25], [3.59, 5.83, 43.25], [-1.91, 2.57, 41.32], [2.53, 6.58, 41.26], [0.31, 3.39, 41.27], [0.3, 5.77, 41.21], [-5.24, 9.79, 39.28], [1.39, 4.99, 39.28], [3.6, 5.79, 39.28], [1.38, 2.64, 39.28], [0.3, 5.76, 37.35], [0.32, 3.39, 37.29], [2.53, 6.58, 37.3], [-1.91, 2.58, 37.24], [-7.46, 6.6, 35.31], [-0.82, 1.8, 35.31], [1.39, 2.6, 35.31], [3.59, 5.83, 35.31], [-1.87, 2.59, 33.38], [2.58, 6.58, 33.32], [0.4, 3.47, 33.27], [0.29, 5.9, 33.36], [-5.9, 9.68, 32.01], [1.31, 5.34, 31.32], [3.62, 5.58, 31.38], [0.82, 3.08, 30.91], [0.73, 6.91, 29.76], [-6.06, 10.22, 29.61], [-4.34, 6.87, 52.58], [-6.27, 5.8, 53.13], [-3.03, 3.38, 51.22], [-5.24, 4.96, 51.18], [-2.96, 5.79, 51.1], [-0.88, 9.07, 51.29], [-6.37, 5.73, 49.27], [-1.87, 9.72, 49.23], [-4.16, 6.58, 49.19], [-4.13, 8.96, 49.14], [-0.81, 6.6, 47.22], [-3.04, 8.18, 47.22], [-0.83, 8.98, 47.22], [-3.05, 5.83, 47.22], [-4.13, 8.95, 45.29], [-4.11, 6.58, 45.23], [-1.9, 9.77, 45.24], [-6.34, 5.77, 45.18], [-3.03, 3.41, 43.25], [-5.25, 4.99, 43.25], [-3.04, 5.79, 43.25], [-0.84, 9.02, 43.25], [-6.34, 5.76, 41.32], [-1.9, 9.77, 41.26], [-4.12, 6.58, 41.27], [-4.13, 8.96, 41.21], [-0.81, 6.6, 39.28], [-3.04, 8.18, 39.28], [-0.83, 8.98, 39.28], [-3.05, 5.83, 39.28], [-4.13, 8.95, 37.35], [-4.11, 6.58, 37.29], [-1.9, 9.77, 37.3], [-6.34, 5.77, 37.24], [-3.03, 3.41, 35.31], [-5.25, 4.99, 35.31], [-3.04, 5.79, 35.31], [-0.84, 9.02, 35.31], [-6.39, 5.75, 33.4], [-2.13, 9.77, 33.42], [-4.13, 6.48, 33.35], [-4.32, 8.84, 33.47], [-0.83, 6.98, 31.52], [-3.3, 8.14, 31.45], [-1.27, 9.31, 31.24], [-2.94, 5.89, 31.42], [-4.62, 8.33, 29.51], [-2.69, 9.64, 29.39]], "relaxed_positions_A": [[-2.22, 9.16, 8.14], [-4.43, 8.03, 7.35], [-4.43, 6.47, 9.7], [-2.22, 11.1, 9.86], [-2.22, 9.57, 12.02], [-4.43, 8.11, 12.02], [-4.43, 6.38, 14.24], [-2.22, 11.03, 14.24], [-2.22, 9.57, 16.45], [-4.43, 8.11, 16.45], [-4.43, 6.38, 18.67], [-2.22, 11.03, 18.67], [-2.22, 9.57, 20.88], [-4.43, 8.11, 20.88], [-4.39, 6.37, 23.08], [-2.21, 11.06, 23.09], [-2.17, 9.62, 25.31], [-4.33, 8.07, 25.31], [-4.19, 6.39, 27.56], [-6.52, 4.75, 27.51], [-6.65, 9.16, 8.14], [-0.0, 1.64, 7.35], [0.0, 0.09, 9.7], [2.21, 4.72, 9.86], [2.22, 3.19, 12.02], [0.0, 1.73, 12.02], [0.0, 0.0, 14.24], [2.22, 4.65, 14.24], [2.22, 3.19, 16.45], [0.0, 1.73, 16.45], [0.0, 0.0, 18.67], [2.22, 4.65, 18.67], [2.22, 3.19, 20.88], [0.0, 1.73, 20.88], [-0.01, 0.02, 23.1], [2.21, 4.68, 23.03], [-6.55, 9.47, 25.13], [-0.03, 1.84, 25.26], [-4.4, 12.49, 26.99], [2.2, 4.61, 27.21], [-2.22, 2.78, 8.14], [-0.0, 8.03, 7.35], [0.0, 6.47, 9.7], [-2.22, 4.72, 9.86], [-2.22, 3.19, 12.02], [0.0, 8.11, 12.02], [0.0, 6.38, 14.24], [-2.22, 4.65, 14.24], [-2.22, 3.19, 16.45], [0.0, 8.11, 16.45], [0.0, 6.38, 18.67], [-2.22, 4.65, 18.67], [-2.22, 3.19, 20.88], [0.0, 8.11, 20.88], [-0.03, 6.4, 23.12], [-2.21, 4.62, 23.13], [-2.31, 3.31, 25.45], [-0.02, 8.08, 25.38], [-0.21, 6.09, 27.34], [-2.3, 4.39, 27.82], [0.03, 3.71, 52.62], [-1.9, 2.64, 53.17], [-7.52, 6.6, 51.27], [-0.88, 1.8, 51.23], [1.41, 2.63, 51.14], [3.49, 5.91, 51.33], [-2.0, 2.57, 49.31], [2.49, 6.56, 49.27], [0.21, 3.42, 49.24], [0.24, 5.79, 49.19], [-5.3, 9.81, 47.27], [1.33, 5.02, 47.26], [3.54, 5.82, 47.26], [1.32, 2.66, 47.27], [0.24, 5.79, 45.33], [0.25, 3.42, 45.27], [2.47, 6.61, 45.29], [-1.97, 2.61, 45.23], [-7.52, 6.62, 43.3], [-0.88, 1.83, 43.3], [1.33, 2.63, 43.29], [3.53, 5.86, 43.3], [-1.98, 2.6, 41.36], [2.47, 6.61, 41.3], [0.25, 3.42, 41.32], [0.24, 5.8, 41.26], [-5.3, 9.81, 39.33], [1.33, 5.02, 39.33], [3.54, 5.82, 39.32], [1.32, 2.66, 39.33], [0.24, 5.79, 37.39], [0.25, 3.42, 37.33], [2.47, 6.61, 37.35], [-1.97, 2.61, 37.29], [-7.52, 6.62, 35.36], [-0.88, 1.83, 35.36], [1.33, 2.63, 35.36], [3.53, 5.86, 35.36], [-1.95, 2.63, 33.43], [2.54, 6.61, 33.37], [0.24, 3.55, 33.39], [0.27, 5.93, 33.4], [-5.64, 9.74, 31.76], [1.33, 5.32, 31.36], [3.62, 5.69, 31.45], [0.9, 3.02, 31.09], [0.72, 6.83, 29.75], [-6.29, 10.03, 29.45], [-4.4, 6.9, 52.62], [-6.34, 5.83, 53.17], [-3.09, 3.41, 51.27], [-5.31, 4.99, 51.23], [-3.03, 5.82, 51.14], [-0.94, 9.1, 51.33], [-6.43, 5.76, 49.31], [-1.94, 9.75, 49.27], [-4.22, 6.61, 49.24], [-4.19, 8.98, 49.19], [-0.87, 6.62, 47.27], [-3.1, 8.21, 47.26], [-0.89, 9.01, 47.26], [-3.12, 5.86, 47.27], [-4.19, 8.98, 45.33], [-4.18, 6.61, 45.27], [-1.97, 9.8, 45.29], [-6.4, 5.8, 45.23], [-3.09, 3.43, 43.3], [-5.31, 5.02, 43.3], [-3.1, 5.82, 43.29], [-0.9, 9.05, 43.3], [-6.41, 5.79, 41.36], [-1.96, 9.8, 41.3], [-4.18, 6.61, 41.32], [-4.19, 8.99, 41.26], [-0.87, 6.62, 39.33], [-3.1, 8.21, 39.33], [-0.89, 9.01, 39.32], [-3.12, 5.86, 39.33], [-4.19, 8.98, 37.39], [-4.18, 6.61, 37.33], [-1.97, 9.8, 37.35], [-6.4, 5.8, 37.29], [-3.09, 3.43, 35.36], [-5.31, 5.02, 35.36], [-3.1, 5.82, 35.36], [-0.9, 9.05, 35.36], [-6.45, 5.78, 33.44], [-2.16, 9.81, 33.45], [-4.17, 6.48, 33.37], [-4.34, 8.85, 33.45], [-0.85, 6.92, 31.5], [-3.28, 8.12, 31.47], [-1.23, 9.27, 31.32], [-2.98, 5.86, 31.44], [-4.52, 8.43, 29.48], [-2.55, 9.65, 29.44]], "largest_force_eV_per_A": 0.058}, "notes_on_the_results": {"warnings": ["Alone, the slab of Cu₃VSe₄ has states deep in its gap, as a face that isn't fully reconstructed does. Its bare levels, the dipole and the work may therefore be far from a real surface's, and so may the line-up where the crystals hardly bond.", "The joined cell has rearranged, moving an atom of Cu in Cu₃VSe₄ by 3.0 Å, and another search could end elsewhere.", "Alone, the slab of Cu₃VSe₄ has rearranged, moving an atom of Cu by 3.9 Å. Its bare levels are that slab's, and the work is measured against it.", "The joined cell is the search's own, and wasn't started again from the lower bare film, so it may not be the lowest. A lower one would have a higher work, and could have another line-up and dipole.", "The comparison with measurements had each search's own bare slabs and joined cell, so it doesn't test a work that is found this way."], "why_null": "Values of interface_dipole_eV that aren't known to be sound are left out."}, "run_times": ["structure search with the learned potential PET-MAD and D3 (156 atoms): 325 s on 16 vCPUs (AMD EPYC).", "r²SCAN+rVV10 potentials and edges of a bulk crystal in our DFT code, 2 runs (4 to 8 atoms): 5 to 6 s each on 16 vCPUs (AMD EPYC, Intel Xeon).", "HSE06 band edges of a bulk crystal in our DFT code, 2 runs (4 to 8 atoms): 8 to 11 s each on 16 vCPUs (AMD EPYC, Intel Xeon).", "r²SCAN+rVV10 relaxation of a slab in our DFT code, 5 runs (60 to 156 atoms): 43 to 1,189 s each on 16 vCPUs (AMD EPYC, Intel Xeon).", "r²SCAN+rVV10 single point of a slab in our DFT code, 5 runs (60 to 156 atoms): 40 to 515 s each on 16 vCPUs (AMD EPYC).", "r²SCAN+rVV10 relaxation of the film that starts from the table's slab in our DFT code (96 atoms): 276 s on 16 vCPUs (Intel Xeon).", "r²SCAN+rVV10 single point of the film that starts from the table's slab in our DFT code (96 atoms): 112 s on 16 vCPUs (Intel Xeon).", "HSE06 band edges of CdZnTe₂, at listed points and over the zone, in our DFT code (4 atoms): 14 s on 16 vCPUs (Intel Xeon).", "HSE06 band edges of Cu₃VSe₄, at listed points and over the zone, in our DFT code (8 atoms): 19 s on 16 vCPUs (AMD EPYC)."]}